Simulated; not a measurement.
{"material": "Pm-3m PrHg(111) on P-3m1 PtS₂(0001)", "family": "metals on semiconductors and insulators", "design": {"substrate": "PtS2", "film": "PrHg", "fit": 1}, "method": "One abrupt interface between two stoichiometric slabs in vacuum, at 0 K, with the film strained to the substrate. Indices are on the axes of each space group's standard setting. Each crystal was relaxed beforehand in r²SCAN+rVV10 in VASP. The learned potential PET-MAD ranked its faces and endings, and with D3 chose the arrangement, and but for magnetic metals and some other magnets set the film's thinning and inner displacements and each slab's far face, which DFT holds as they are. r²SCAN+rVV10 in our DFT code (PAW, 480 eV, dipole correction) relaxed up to 6 Å on each side of the interface, and the same atoms of each slab alone, for up to three pairs of endings. The values are those of the pair with the highest work of separation less the cost of its two cuts, which is the potential's less what the bare slabs gain in DFT. Band edges are those of the unstrained bulk crystals in HSE06, plus any spin–orbit shift from r²SCAN in VASP, lined up by the atoms' potentials in each slab's middle, and followed to the interface along any field there.", "check_against_measurements": {"summary": "The barriers were compared with published measurements on 249 pairs, whatever face was measured and with a pair's two barriers related by its measured gap, and were 0.45 eV off for electrons and 0.53 for holes (root mean square), with the largest misses on wide gaps. Their differences between two substrates under one metal beat predicting none, though for electrons only narrowly without the gaps of over 5 eV, but those between two metals on one substrate didn't: they were 0.44 eV off against 0.38, though 70% of those measured at 0.2 eV or more had the right sign. The works were compared with those of 62 pairs, mostly from liquid drops on ceramics or glass and then raised by 28% (the median by which the solid metals' calculated surface energies exceed their liquids' measured surface tensions), and were 0.76 J/m² too high on average, most of all on nitrides, SiC and diamond, and their differences were worse than predicting none (1.04 against 0.54 J/m²). The dipole is unchecked. Where two metals' barriers were calculated to differ by 0.65 eV or more, the measured difference was typically a third of that, so a ranking of metals is the calculation's, and may not hold in real contacts. The 25 electron barriers that were calculated at 0.6 eV or less, with 1.5 eV or more for holes, were 0.5 eV too low on average. About a fifth of the library was added after this comparison: most of its magnets, ordered alloys and semimetals, every crystal of over 24 atoms, and those with Pr, Nd or a noble gas. Eleven electron barriers with those metals, seven of them Cr's, were then 0.77 eV off, or 0.43 without Cr on BN, which was 2.2 eV too low. Three more were stopped unfinished.", "properties": {"electron barrier": {"bar": "missed, with an error in a change of substrate of 0.63 eV, against a bar of 0.40 and 1.31 for predicting no change", "least_change_taken_as_resolved": "0.65 eV"}, "hole barrier": {"bar": "missed, with an error in a change of substrate of 0.80 eV, against a bar of 0.40 and 1.71 for predicting no change", "least_change_taken_as_resolved": "0.8 eV"}}, "failed": {"a barrier's change between two metals on one substrate": "an error of 0.44 eV, against a bar of 0.40 and 0.38 for predicting no change", "work of separation": "an error in a change of 1.04 J/m², against a bar of 0.45 and 0.54 for predicting no change"}}, "known_limit": "Against measurements of liquid metals on crystals with a gap, this method's works of separation did worse than predicting no change. They are those of ideal, clean faces, and can be many times the measured ones, above all on diamond, SiC and nitrides.", "warnings": ["The 4f electrons of Pr are held in the core, as for a trivalent atom, by pslibrary's PAW files with an added f projector that was set by agreement with VASP.", "Nothing tests how far the two crystals would react in time, or whether this interface could be grown. Other faces, endings or oxygen contents can give very different values."], "caution": "Some of these results are doubtful; see the notes after them.", "substrate": {"formula": "PtS2", "space_group": "P-3m1", "lattice_lengths_A": [3.556, 3.556, 5.094], "face": "(0001)", "cells_in_the_ending": 1, "outer_planes_before_relaxing": "S, Pt at 1.2 Å, S at 2.5 Å", "on_the_relaxed_bare_face": "each element's outermost atom lies at a depth of 0.0 Å for S and 1.2 Å for Pt", "hse06_gap_eV": 1.2, "r2scan_rvv10_gap_without_spin_orbit_coupling_eV": 0.73, "spin_orbit_coupling_included": true, "bare_ionisation_energy_eV": 5.98, "bare_electron_affinity_eV": 4.78}, "film": {"formula": "PrHg", "space_group": "Pm-3m", "lattice_lengths_A": [3.825, 3.825, 3.825], "face": "(111)", "cells_in_the_ending": 1, "outer_planes_before_relaxing": "Pr, Hg at 1.1 Å, Pr at 2.2 Å", "on_the_relaxed_bare_face": "each element's outermost atom lies at a depth of 0.0 Å for Pr and 0.7 Å for Hg", "note": "The lattice lengths are the unstrained crystal's, and the bare levels the strained film's.", "bare_work_function_eV": 2.66}, "fit": "3 cells of PrHg(111) on 7 of PtS₂(0001), with [1-21] along [5-4-10], in 76.7 Å² and 141 atoms; the film is strained by +0.4% and +0.4% in the plane and −0.2% along its normal", "values": {"electron_barrier_eV": 0.63, "hole_barrier_eV": 0.57, "work_of_separation_J_per_m2": 1.54, "shortest_distance_across_A": 2.64, "interface_dipole_eV": -2.75}, "standard_errors": {}, "definitions": {"electron_barrier_eV": "The substrate's conduction edge less the Fermi level.", "hole_barrier_eV": "The Fermi level less the substrate's valence edge.", "work_of_separation_J_per_m2": "The energy to part the interface into two relaxed slabs, with the film still strained.", "shortest_distance_across_A": "The shortest distance between an atom of the substrate and one of the film.", "interface_dipole_eV": "How far joining raises the film's levels against the substrate's, from where a common vacuum level puts them."}, "search": ["the learned potential PET-MAD, with D3's dispersion, relaxed 32 placings of 2 pairs of endings, and has a work of separation of 1.82 J/m² for this one", "PtS₂ ends, before relaxing and in one cell of its face, in S, Pt at 1.2 Å, S at 2.5 Å", "PrHg ends, before relaxing and in one cell of its face, in Pr, Hg at 1.1 Å, Pr at 2.2 Å", "the potential has no spin, and was given La in place of Pr"], "other_endings": ["in the same DFT with PrHg ending in Hg, Pr at 1.1 Å, Hg at 2.2 Å, which ranks 0.06 J/m² behind: electron barrier 0.60 eV, hole barrier 0.60 eV, dipole −1.72 eV and work of separation 1.49 J/m², with a bare work function of 3.66 eV for PrHg and Pr–S nearest across (its joined cell's furthest atom, of S, moved 1.68 Å; less sure, for a rearranged joined cell and the start of a reaction or of mixing)"], "bonding": "shortest distance across 2.64 Å (Hg–S, the film's atom first); contacts within 1.17 times their covalent radii and 0.7 Å of both atoms' shortest: Hg–S 1.3 per nm² at 2.64 Å, Pr–S 11.7 per nm² at 2.76–2.88 Å, Pr–Pt 3.9 per nm² at 3.44–3.46 Å", "structure": {"cell_A": [[-1.778, 9.239, 0.0], [-7.112, -6.159, 0.0], [0.0, 0.0, 51.2]], "symbols": "S Pt S S Pt S S Pt S S Pt S S Pt S S Pt S S Pt S S Pt S S Pt S S Pt S S Pt S S Pt S S Pt S S Pt S S Pt S S Pt S S Pt S S Pt S S Pt S S Pt S S Pt S S Pt S S Pt S S Pt S S Pt S S Pt S S Pt S S Pt S S Pt S S Pt S S Pt S S Pt S S Pt S S Pt S S Pt S Hg Pr Hg Pr Hg Pr Hg Pr Hg Pr Hg Pr Hg Pr Hg Pr Hg Pr Hg Pr Hg Pr Hg Pr Hg Pr Hg Pr Hg Pr Hg Pr Hg Pr Hg Pr", "substrate_atoms": 105, "positions_from_the_learned_potential_A": [[-3.56, -2.06, 6.83], [-5.34, -3.09, 8.07], [-5.34, -1.03, 9.28], [-3.56, -2.05, 11.92], [-5.33, -3.08, 13.14], [-5.33, -1.03, 14.37], [-3.56, -2.05, 17.01], [-5.33, -3.08, 18.24], [-5.33, -1.03, 19.46], [-3.56, -2.05, 22.1], [-5.33, -3.08, 23.33], [-5.33, -1.03, 24.55], [-3.55, -2.06, 27.16], [-5.34, -3.11, 28.38], [-5.32, -1.04, 29.62], [-5.34, 1.02, 6.83], [-7.12, -0.01, 8.07], [-7.12, 2.05, 9.28], [-5.33, 1.03, 11.92], [-7.11, -0.0, 13.14], [-7.11, 2.05, 14.37], [-5.33, 1.03, 17.01], [-7.11, -0.0, 18.24], [-7.11, 2.05, 19.46], [-5.33, 1.03, 22.1], [-7.11, -0.0, 23.33], [-7.11, 2.05, 24.55], [-5.41, 1.07, 27.27], [-7.11, 0.03, 28.47], [-7.19, 2.03, 31.24], [-1.78, 1.02, 6.83], [-3.56, -0.01, 8.07], [-3.56, 2.05, 9.28], [-1.78, 1.03, 11.92], [-3.56, -0.0, 13.14], [-3.56, 2.05, 14.37], [-1.78, 1.03, 17.01], [-3.56, -0.0, 18.24], [-3.56, 2.05, 19.46], [-1.78, 1.03, 22.1], [-3.56, -0.0, 23.33], [-3.56, 2.05, 24.55], [-1.96, 1.11, 27.06], [-3.58, 0.02, 28.38], [-3.54, 2.07, 29.66], [-3.56, 4.1, 6.83], [-5.34, 3.07, 8.07], [-5.34, 5.13, 9.28], [-3.56, 4.11, 11.92], [-5.33, 3.08, 13.14], [-5.33, 5.13, 14.37], [-3.56, 4.11, 17.01], [-5.33, 3.08, 18.24], [-5.33, 5.13, 19.46], [-3.56, 4.11, 22.1], [-5.33, 3.08, 23.33], [-5.33, 5.13, 24.55], [-3.4, 4.22, 27.06], [-5.36, 3.06, 28.48], [-5.33, 5.14, 29.62], [-7.12, 4.1, 6.83], [-1.78, 9.23, 8.07], [-7.12, -4.11, 9.28], [-7.11, 4.11, 11.92], [0.0, 0.0, 13.14], [-7.11, -4.11, 14.37], [-7.11, 4.11, 17.01], [0.0, 0.0, 18.24], [-7.11, -4.11, 19.46], [-7.11, 4.11, 22.1], [0.0, 0.0, 23.33], [-7.11, -4.11, 24.55], [-7.11, 4.01, 27.27], [-8.86, 3.06, 28.48], [-7.14, -4.1, 29.65], [-7.12, -2.06, 6.83], [-1.78, 3.07, 8.07], [-1.78, 5.13, 9.28], [-7.11, -2.05, 11.92], [-1.78, 3.08, 13.14], [-1.78, 5.13, 14.37], [-7.11, -2.05, 17.01], [-1.78, 3.08, 18.24], [-1.78, 5.13, 19.46], [-7.11, -2.05, 22.1], [-1.78, 3.08, 23.33], [-1.78, 5.13, 24.55], [-7.1, -2.25, 27.06], [-1.78, 3.07, 28.34], [-1.77, 5.1, 29.65], [-1.78, 7.18, 6.83], [-3.56, 6.15, 8.07], [-1.78, -1.03, 9.28], [-1.78, 7.19, 11.92], [-3.56, 6.16, 13.14], [-1.78, -1.03, 14.37], [-1.78, 7.19, 17.01], [-3.56, 6.16, 18.24], [-1.78, -1.03, 19.46], [-1.78, 7.19, 22.1], [-3.56, 6.16, 23.33], [-1.78, -1.03, 24.55], [-1.7, 7.23, 27.27], [-3.52, 6.16, 28.38], [-1.8, -1.04, 29.62], [-2.42, 6.16, 44.37], [-7.16, 2.06, 43.48], [-1.23, 0.0, 42.43], [-2.42, 6.16, 41.18], [-7.17, 2.05, 40.13], [-1.24, 0.0, 38.94], [-2.43, 6.16, 37.84], [-7.17, 2.05, 36.91], [-1.0, 0.14, 35.26], [-2.78, 6.21, 34.53], [-7.15, 2.05, 33.93], [-0.73, 0.3, 31.79], [-4.19, 1.03, 44.37], [-1.82, 3.08, 43.48], [-4.79, 4.11, 42.43], [-4.2, 1.03, 41.18], [-1.83, 3.08, 40.13], [-4.8, 4.11, 38.94], [-4.2, 1.03, 37.84], [-1.84, 3.08, 36.74], [-4.76, 3.82, 35.24], [-4.06, 0.68, 34.56], [-1.83, 3.08, 33.48], [-4.84, 3.49, 31.79], [-5.97, -4.1, 44.37], [-3.6, -2.05, 43.48], [-6.57, -1.03, 42.43], [-5.98, -4.1, 41.18], [-3.61, -2.05, 40.13], [-6.58, -1.03, 38.94], [-5.98, -4.11, 37.84], [-3.61, -2.06, 36.74], [-6.82, -0.91, 35.26], [-5.75, -3.83, 34.56], [-3.63, -2.06, 32.9], [-7.02, -0.74, 31.79]], "relaxed_positions_A": [[-3.56, -2.06, 6.83], [-5.34, -3.09, 8.07], [-5.34, -1.03, 9.28], [-3.56, -2.05, 11.92], [-5.33, -3.08, 13.14], [-5.33, -1.03, 14.37], [-3.56, -2.05, 17.01], [-5.33, -3.08, 18.24], [-5.33, -1.03, 19.46], [-3.56, -2.05, 22.1], [-5.33, -3.08, 23.33], [-5.33, -1.03, 24.55], [-3.57, -2.05, 27.18], [-5.35, -3.12, 28.4], [-5.34, -1.05, 29.64], [-5.34, 1.02, 6.83], [-7.12, -0.01, 8.07], [-7.12, 2.05, 9.28], [-5.33, 1.03, 11.92], [-7.11, 0.0, 13.14], [-7.11, 2.05, 14.37], [-5.33, 1.03, 17.01], [-7.11, 0.0, 18.24], [-7.11, 2.05, 19.46], [-5.33, 1.03, 22.1], [-7.11, 0.0, 23.33], [-7.11, 2.05, 24.55], [-5.42, 1.08, 27.28], [-7.12, 0.03, 28.44], [-7.13, 2.05, 31.16], [-1.78, 1.02, 6.83], [-3.56, -0.01, 8.07], [-3.56, 2.05, 9.28], [-1.78, 1.03, 11.92], [-3.56, 0.0, 13.14], [-3.56, 2.05, 14.37], [-1.78, 1.03, 17.01], [-3.56, 0.0, 18.24], [-3.56, 2.05, 19.46], [-1.78, 1.03, 22.1], [-3.56, 0.0, 23.33], [-3.56, 2.05, 24.55], [-1.96, 1.14, 27.13], [-3.6, 0.03, 28.41], [-3.58, 2.08, 29.7], [-3.56, 4.1, 6.83], [-5.34, 3.07, 8.07], [-5.34, 5.13, 9.28], [-3.56, 4.11, 11.92], [-5.33, 3.08, 13.14], [-5.33, 5.13, 14.37], [-3.56, 4.11, 17.01], [-5.33, 3.08, 18.24], [-5.33, 5.13, 19.46], [-3.56, 4.11, 22.1], [-5.33, 3.08, 23.33], [-5.33, 5.13, 24.55], [-3.38, 4.2, 27.12], [-5.37, 3.08, 28.46], [-5.32, 5.17, 29.64], [-7.12, 4.1, 6.83], [-1.78, 9.23, 8.07], [-7.12, -4.11, 9.28], [-7.11, 4.11, 11.92], [0.0, 0.0, 13.14], [-7.11, -4.11, 14.37], [-7.11, 4.11, 17.01], [0.0, 0.0, 18.24], [-7.11, -4.11, 19.46], [-7.11, 4.11, 22.1], [0.0, 0.0, 23.33], [-7.11, -4.11, 24.55], [-7.12, 4.02, 27.27], [-8.89, 3.06, 28.43], [-7.14, -4.13, 29.69], [-7.12, -2.06, 6.83], [-1.78, 3.07, 8.07], [-1.78, 5.13, 9.28], [-7.11, -2.05, 11.92], [-1.78, 3.08, 13.14], [-1.78, 5.13, 14.37], [-7.11, -2.05, 17.01], [-1.78, 3.08, 18.24], [-1.78, 5.13, 19.46], [-7.11, -2.05, 22.1], [-1.78, 3.08, 23.33], [-1.78, 5.13, 24.55], [-7.13, -2.25, 27.13], [-1.79, 3.08, 28.44], [-1.76, 5.14, 29.7], [-1.78, 7.18, 6.83], [-3.56, 6.15, 8.07], [-1.78, -1.03, 9.28], [-1.78, 7.19, 11.92], [-3.56, 6.16, 13.14], [-1.78, -1.03, 14.37], [-1.78, 7.19, 17.01], [-3.56, 6.16, 18.24], [-1.78, -1.03, 19.46], [-1.78, 7.19, 22.1], [-3.56, 6.16, 23.33], [-1.78, -1.03, 24.55], [-1.71, 7.23, 27.26], [-3.53, 6.18, 28.4], [-1.82, -1.02, 29.63], [-2.42, 6.16, 44.15], [-7.16, 2.06, 43.27], [-1.23, 0.0, 42.22], [-2.42, 6.17, 40.97], [-7.17, 2.06, 39.91], [-1.24, 0.0, 38.73], [-2.43, 6.16, 37.62], [-7.17, 2.06, 36.76], [-1.07, 0.05, 35.21], [-2.61, 6.11, 34.47], [-7.15, 2.05, 33.8], [-0.67, 0.22, 31.82], [-4.2, 1.03, 44.15], [-1.82, 3.08, 43.27], [-4.79, 4.11, 42.22], [-4.2, 1.03, 40.97], [-1.83, 3.08, 39.91], [-4.8, 4.11, 38.73], [-4.21, 1.03, 37.62], [-1.83, 3.07, 36.66], [-4.81, 3.95, 35.25], [-4.06, 0.85, 34.46], [-1.8, 3.08, 33.37], [-4.85, 3.55, 31.83], [-5.97, -4.1, 44.15], [-3.6, -2.05, 43.27], [-6.57, -1.02, 42.22], [-5.98, -4.1, 40.97], [-3.61, -2.05, 39.91], [-6.58, -1.02, 38.73], [-5.98, -4.1, 37.62], [-3.6, -2.05, 36.64], [-6.67, -0.92, 35.29], [-5.88, -3.89, 34.47], [-3.58, -2.05, 33.2], [-6.98, -0.67, 31.83]], "largest_force_eV_per_A": 0.022}, "notes_on_the_results": {"warnings": ["The joined cell has rearranged, moving an atom of S in PtS₂ by 1.5 Å, and another search could end elsewhere.", "The crystals have begun to react or mix, and the values include that. These atoms have lost at least half of their shortest bonds to their own crystal, and are bonded to the other: 1 S of PtS₂ (from Pt to Hg)."]}, "run_times": ["structure search with the learned potential PET-MAD and D3 (141 atoms): 441 s on 16 vCPUs (AMD EPYC).", "r²SCAN+rVV10 potentials and edges of a bulk crystal in our DFT code (3 atoms): 4 s on 16 vCPUs (AMD EPYC).", "HSE06 band edges of a bulk crystal in our DFT code (3 atoms): 6 s on 16 vCPUs (Intel Xeon).", "r²SCAN+rVV10 relaxation of a slab in our DFT code, 5 runs (36 to 141 atoms): 33 to 673 s each on 16 vCPUs (AMD EPYC, Intel Xeon).", "r²SCAN+rVV10 single point of a slab in our DFT code, 5 runs (36 to 141 atoms): 39 to 498 s each on 16 vCPUs (AMD EPYC, Intel Xeon)."]}